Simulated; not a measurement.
{"property": "migration barrier, by several methods", "host": "GaP", "host_structure": "zinc-blende", "defect": "interstitial Zn", "charge": 2, "unpaired_electrons": 0, "definition": "The highest point of the lowest path that was found on which the guest can travel without end in at least one direction, counted from the defect's lowest form (a form is a relaxed local minimum), at a fixed charge and spin. As for diffusion in equilibrium, the path needn't pass through that form, though a guest that starts there has to get out of it first. The guest may take a host atom's site while that atom stays beside it (within 3.3 Å for the lowest form, unless the path has a lower one, and about 4.7 Å on the way, or 0.3 Å more in the larger cell). It leaves out the energy to form the defect, and any trapping at others. That path is r²SCAN's, for travel in all three dimensions. A rough first look in r²SCAN tried the charges +2 and 0. This one was taken as the lowest of those over part of the gap. It needn't be the stable one at a given Fermi level.", "in_every_method": "The structures are r²SCAN's, in fixed supercells on the host's r²SCAN lattice, and the other methods' values are at those. A method shares the doubts of those that it builds on. There is no zero-point, thermal or spin–orbit term, and the two functionals have no added dispersion term. The values are for supercells with no spin polarisation, and a state with opposite moments on two parts of the defect can be lower. A charged cell has a uniform background, and no correction, which would nearly cancel in a barrier.", "check_against_measurements": "The measured barriers were of guests and vacancies, mostly in silicon, all under 2.1 eV, and none of a halogen. RPA+ and CCSD(T) came no nearer than r²SCAN. The search can miss a lower form or path, which no later method would mend, and a measured barrier can include trapping or be along a harder direction.", "methods": [{"method": "r²SCAN", "program": "dft", "how": "Plane-wave PAW DFT, on the host's r²SCAN lattice, with the supercell fixed and all atoms free. Forms were relaxed from many starts and joined by climbing-image elastic bands, in r²SCAN at 420 eV, in 64 sites with 2×2×2 k-points. The search then went on from its low forms and hops in 216 sites with one mean-value k-point. In all it took 40 relaxations and 13 bands in r²SCAN. r²SCAN's barrier is from single points on the deciding structures, at 520 eV with 2×2×2 k-points. Those runs were made earlier, and aren't among the times below.", "known_error": "It missed 20 measured barriers in covalent semiconductors by 0.11 eV on average (at worst 0.75 too low).", "barrier_eV": 0.63}, {"method": "HSE06", "program": "dft", "how": "r²SCAN's value, plus the change from r²SCAN to HSE06 in self-consistent single points, in 64 sites at 520 eV with 2×2×2 k-points.", "known_error": "It missed 20 measured barriers in covalent semiconductors by 0.14 eV on average (at worst 0.76 too low).", "barrier_eV": 0.66}, {"method": "RPA+ on r²SCAN's orbitals", "program": "dft", "how": "r²SCAN's value, plus the change from r²SCAN to exact exchange with random-phase correlation and a local short-range correction, evaluated once on r²SCAN's orbitals. That is for the whole cell of 64 sites at 500 eV, without the cores' correlation, at the one k-point (½, ½, 0).", "known_error": "It missed 19 measured barriers in covalent semiconductors by 0.11 eV on average (at worst 0.78 too low). Another k-point moved its change by up to 0.24 eV in a test with a small gap, and by 0.03 or less in four others.", "barrier_eV": 0.63, "each_run_with_its_scf": ["16.7 minutes on 32 vCPUs, with 18 GiB", "16.0 minutes on 32 vCPUs, with 19 GiB"]}, {"method": "RPA+ on HSE06's orbitals", "program": "dft", "how": "HSE06's value, plus the change from HSE06 to exact exchange with random-phase correlation and a local short-range correction, evaluated once on HSE06's orbitals. That is for the whole cell of 64 sites at 500 eV, without the cores' correlation, at the one k-point (½, ½, 0).", "known_error": "It missed 20 measured barriers in covalent semiconductors by 0.11 eV on average (at worst 0.77 too low). Other k-points moved its change by up to 0.05 eV in five hops in Si and Ge.", "barrier_eV": 0.63, "each_run_with_its_scf": ["21.5 minutes on 32 vCPUs, with 24 GiB", "17.2 minutes on 32 vCPUs, with 24 GiB"]}, {"method": "CCSD(T) embedded in RPA+", "program": "dft", "how": "The value in RPA+ on HSE06's orbitals, plus the change when coupled cluster with singles, doubles and perturbative triples replaces it for 72 electrons on and around 1 Zn, 4 P and 3 Ga, in the same cell and at the same k-point. It keeps about 8 to 11 virtual natural orbitals for each occupied one, with an MP2 correction for more. The rest of the crystal stays in RPA+.", "known_error": "It missed 20 measured barriers in covalent semiconductors by 0.11 eV on average (at worst 0.73 too low). A larger region or more virtual orbitals moved it by up to 0.03 eV in five simple closed-shell hops.", "doubts": ["Some of these results are doubtful; see the notes after them."], "barrier_eV": 0.66, "each_run_with_its_scf_and_rpa": ["78.5 minutes on 32 vCPUs, with 42 GiB", "55.5 minutes on 32 vCPUs, with 42 GiB"], "notes_on_the_results": {"doubts": ["The region's orbitals weren't clearly set apart from the rest in both structures, so the two regions may not be alike."]}}], "warnings_in_those_runs": {"correlation_precision": "With these settings, the correlated method runs partly below double precision."}, "structures": {"about": "r²SCAN's places in the smaller cell, in Å, of the atoms near the change, at the minimum and then at the saddle, where like atoms are paired by nearness. The saddle needn't lie beside the minimum, so the arrows needn't show a single hop, and an atom's periodic image may be nearer to the guest than the place that is shown. A star marks CCSD(T)'s region.", "unit_cell_ang": [[5.451, 0.0, 0.0], [0.0, 5.451, 0.0], [0.0, 0.0, 5.451]], "supercell_ang": [[0.0, 0.0, 10.902], [10.902, 0.0, 0.0], [0.0, 10.902, 0.0]], "atoms": ["Zn* 0.00 0.00 0.00 → 1.02 -1.02 1.02", "P* -1.39 -1.38 1.38 → -1.38 -1.37 1.37", "P* 1.38 -1.39 -1.39 → 1.37 -1.37 -1.38", "P* 1.38 1.39 1.38 → 1.37 1.38 1.37", "P* -1.39 1.38 -1.38 → -1.37 1.37 -1.37", "Ga* 0.00 0.00 2.83 → -0.10 0.10 2.93", "Ga* -0.01 -2.83 0.00 → -0.10 -2.93 -0.10", "Ga* 2.83 0.00 0.00 → 2.93 0.10 -0.10", "Ga 0.00 2.83 0.00 → -0.02 2.73 -0.02", "Ga -0.01 0.00 -2.84 → -0.02 0.02 -2.73", "Ga -2.84 0.00 0.00 → -2.73 0.02 -0.02", "Ga 2.73 -2.73 2.73 → 2.72 -2.73 2.73", "P 1.38 -1.38 4.10 → 1.35 -1.35 4.11", "P 4.10 -1.38 1.38 → 4.10 -1.35 1.35", "P 1.38 -4.10 1.38 → 1.35 -4.11 1.35"]}, "run_times": ["r²SCAN single point, in the DFT code, 2 runs (65 atoms): 20 s each on 16 vCPUs (AMD EPYC).", "HSE06 single point, in the DFT code, 2 runs (65 atoms): 114 to 122 s each on 16 vCPUs (AMD EPYC).", "RPA+ single point on r²SCAN's orbitals, in the DFT code, 2 runs (65 atoms): 964 to 1,002 s each on 32 vCPUs (AMD EPYC).", "RPA+ single point on HSE06's orbitals, in the DFT code, 2 runs (65 atoms): 1,033 to 1,293 s each on 32 vCPUs (AMD EPYC).", "CCSD(T) within RPA+ single point on HSE06's orbitals, in the DFT code, 2 runs (65 atoms): 3,329 to 4,710 s each on 32 vCPUs (AMD EPYC)."]}